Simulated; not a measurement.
{"formula": "MnTeS", "space_group": "F-43m", "property": "Bader charges", "method": {"name": "r²SCAN, with Bader's analysis of the density", "program": "our DFT code", "known_error": "In our tests on over 100 crystals, our DFT code's and VASP's mean charges of an element differed by 0.01 e in the median, and by about 0.3 e at most, in perchlorates, where our DFT code's match a calculation with all the electrons."}, "notes": ["A Bader charge is not an oxidation state: in a salt it's usually smaller, and in an alloy it also counts how the atoms share the space.", "Our own script averages the atoms' charges, and gives any maximum of the density on a bond between two like atoms of a non-metal or metalloid to those atoms.", "The values leave out spin–orbit coupling.", "The remaining notes are on the crystal's structure and ground state.", "r²SCAN can choose the wrong magnetic order, or give one to a crystal that really has none."], "caution": "The crystal's structure or ground state is in some doubt; see the notes after the results.", "structure": {"cell": {"a": 10.359}, "sites": [["Mn", "16e", 0.1088, 0.1088, 0.1088], ["Te", "16e", 0.3712, 0.3712, 0.3712], ["S", "16e", 0.8828, 0.8828, 0.8828]], "relaxed_in": "r²SCAN", "starting_structure": "a guess, made by putting other elements into another crystal's structure, and relaxing or resizing it with learned potentials"}, "values": {"mean_charges_e": {"Mn": 1.09, "Te": -0.25, "S": -0.84}, "mean_basin_volumes_Å3": {"Mn": 10.6, "Te": 32.6, "S": 26.3}}, "ground_state": {"method": "r²SCAN", "program": "our DFT code", "energy_above_hull_meV_per_atom": 139, "magnetic_order": "antiferromagnetic"}, "notes_on_the_results": {"notes": ["The remaining notes are on the crystal's structure and ground state.", "In its magnetic order, a distortion strains the crystal by up to 2.6% and shifts atoms by up to 0.09 Å, which is averaged out in the structure that is given.", "Calculated moments can open a gap as narrow as this crystal's in one that is really a metal, as r²SCAN's do in TaSe₂, though a real gap may also be wider."]}, "run_times": {"this_property": ["Our DFT code, r²SCAN single point with Bader charges (24 atoms, 72 k-points, spin-polarised): 1.9 min on 16 vCPUs (AMD EPYC)."]}}